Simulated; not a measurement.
{"series": "Selective deposition: HfCp₂Cl₂ [dichlorobis(cyclopentadienyl)hafnium] on a layer of each inhibitor on bare Cu(111)", "what_changes": "the inhibitor", "about": "These values are gathered from the members' own records, and the series may have further members that aren't given here. A pair of members is compared in the methods that have both. The methods disagree on it if two put it in opposite orders, each by more than any stated margin, and it's otherwise too close to tell if one is within that margin. Signs are counted likewise. A percentage is null where the mean size is within the margin. Agreement between methods doesn't show that they're right.", "quantities": [{"quantity": "the whole precursor's adsorption energy on the full layer, in eV", "methods_and_checks": ["Plane-wave PAW DFT on slabs in the DFT code. Learned potentials proposed the structures, r²SCAN+rVV10 converged them, and any other method is a single point on those. Energies have no zero-point terms. Each member has the fastest of its searched reactions, by transition-state theory at 250 °C and 10 Pa, so the sort can change along the series. A product can fall back until its by-product leaves, or until a further step uses it up, which is assumed to take a second. An H atom that splits off an arriving molecule on a metal is assumed not to return. The layer is one packing in a small periodic cell, on an ideal slab, and a missing molecule repeats in every cell. A real layer has a range of gaps, and boundaries and dirt, and can spread aside to make room. A co-reactant can also change it, as by hydrolysing a silane's remaining ligands. So these numbers don't say whether a real film grows. No barrier in a layer has been checked against a measurement. Forty cases on layers were searched again, from another seed and with twice the effort. In r²SCAN+rVV10, 76 bound states moved by 0.06 eV on average (5% of the binding), and three were lower by 0.2 to 0.9 eV. 126 reactions' tops moved by 0.15 eV (13% of their mean distance from the gas's level): 12 were lower by 0.2 to 1.3 eV, and 14 higher by 0.2 to 1.0. So the fastest rate at 250 °C moved over a hundredfold on 17 of 75 faces. Both searches share their potentials and their rules for sites, and can miss the same path. These are calculated steps on ideal slabs, and no forecast of whether or where a film grows, even where the methods agree. A rule that we built on such steps called 22 of 50 published cases of selective deposition rightly (44%), where always saying “no selectivity” gets 25."], "members": [{"member": "AcOH [acetic acid]", "r²SCAN+rVV10": -0.42, "rev-vdW-DF2": -0.37, "optB88-vdW": -0.56}, {"member": "BuSH [butanethiol]", "r²SCAN+rVV10": -0.45, "rev-vdW-DF2": -0.43, "optB88-vdW": -0.65}]}, {"quantity": "the energy of the fastest reaction's top on the full layer, from the reactants, in eV"}, {"quantity": "the whole precursor's adsorption energy on the layer with one molecule missing, in eV", "methods_and_checks": ["Plane-wave PAW DFT on slabs in the DFT code. Learned potentials proposed the structures, r²SCAN+rVV10 converged them, and any other method is a single point on those. Energies have no zero-point terms. Each member has the fastest of its searched reactions, by transition-state theory at 250 °C and 10 Pa, so the sort can change along the series. A product can fall back until its by-product leaves, or until a further step uses it up, which is assumed to take a second. An H atom that splits off an arriving molecule on a metal is assumed not to return. The layer is one packing in a small periodic cell, on an ideal slab, and a missing molecule repeats in every cell. A real layer has a range of gaps, and boundaries and dirt, and can spread aside to make room. A co-reactant can also change it, as by hydrolysing a silane's remaining ligands. So these numbers don't say whether a real film grows. No barrier in a layer has been checked against a measurement. Forty cases on layers were searched again, from another seed and with twice the effort. In r²SCAN+rVV10, 76 bound states moved by 0.06 eV on average (5% of the binding), and three were lower by 0.2 to 0.9 eV. 126 reactions' tops moved by 0.15 eV (13% of their mean distance from the gas's level): 12 were lower by 0.2 to 1.3 eV, and 14 higher by 0.2 to 1.0. So the fastest rate at 250 °C moved over a hundredfold on 17 of 75 faces. Both searches share their potentials and their rules for sites, and can miss the same path. These are calculated steps on ideal slabs, and no forecast of whether or where a film grows, even where the methods agree. A rule that we built on such steps called 22 of 50 published cases of selective deposition rightly (44%), where always saying “no selectivity” gets 25."], "members": [{"member": "AcOH [acetic acid]", "r²SCAN+rVV10": -0.68, "optB88-vdW": -0.78}, {"member": "BuSH [butanethiol]", "r²SCAN+rVV10": -0.63, "rev-vdW-DF2": -0.53, "optB88-vdW": -0.83}]}, {"quantity": "the energy of the fastest reaction's top on the layer with one molecule missing, from the reactants, in eV"}]}